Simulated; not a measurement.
{"step": "CHC(O)CC(CH)O* → CHC(O)CCO* + CH*", "face": "Ir(100)", "method": "r²SCAN+rVV10 single points in two plane-wave PAW programs, our DFT code and VASP 6.6.1 (at 600 eV, mostly on its GW or hard potentials, with real-space projectors and from a rough start in RPBE), on a saddle and the minima on its two sides, as rev-vdW-DF2 made them from a learned potential's path. They share the slab of 80 atoms, the k-mesh and the smearing. Both values are without spin, so that they can be compared. rev-vdW-DF2 found no moment at the saddle, though r²SCAN may have a lower, magnetic state. The minima needn't be the lowest states of the reactants and products, and a star marks what is adsorbed. This tests the programs, and says nothing of the functional's own error.", "bonded": {"before": "C to 2 Ir (×3)", "top": "C to 2 Ir (×3)", "after": "C to 4 Ir; C to 2 Ir (×2)"}, "top_above_the_minimum_before_it_eV": {"our DFT code": 0.827, "VASP": 0.833, "difference": "0.006 eV, 0.7% of their mean size"}, "top_above_the_minimum_after_it_eV": {"our DFT code": 1.051, "VASP": 1.047, "difference": "0.004 eV, 0.4% of their mean size"}, "run_times": ["r²SCAN+rVV10 single point on a slab in our DFT code, with a search for lower electronic states, 3 runs (89 atoms): 242 to 379 s each on 16 vCPUs (AMD EPYC)."]}